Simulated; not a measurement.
{"series": "Thermal ALD on RuAl(100) from RuO4", "what_changes": "the co-reactant", "about": "These values are gathered from the members' own records, and the series may have further members that aren't given here. A pair of members is compared in the methods that have both. The methods disagree on it if two put it in opposite orders, each by more than any stated margin, and it's otherwise too close to tell if one is within that margin. Signs are counted likewise. A percentage is null where the mean size is within the margin. Agreement between methods doesn't show that they're right.", "quantities": [{"quantity": "the width of the film's window of self-limited growth up to 400 °C, in K (25 for each temperature in it)", "methods_and_checks": ["Our own mean-field simulations of thermal ALD on one face of the film, every 25 °C from 50 to 650 °C, with rate constants from plane-wave DFT: rev-vdW-DF2's structures and vibrations, and each functional's single points. Doses are 10 Pa of the precursor for 2 s and 100 Pa of each co-reactant for 10 s. optB88-vdW is close kin to rev-vdW-DF2, and RPBE has no dispersion, which can give a molecule a false barrier to landing. The model has only the film's own surface and buries free carbon only where a quantity says so, so it can miss the decomposition that ends a real window. It assumes that by-products never return, so that an uphill cycle can run, that a dose of Si or B limits itself, and that just one layer of a compound film can react in a cycle, and mixes freely. It also assumes that H and a co-reactant's own species don't crowd the precursor's, though in DFT's layers they do. Many windows rest on that, so a note gives rev-vdW-DF2's value with shared crowding where it differs. Each cycle has its own list of steps, whose choice can change a carbon-bearing precursor's growth hundreds of times, and decide whether there is any. A full layer can jam, since a step's products need their whole size in it, which can give a false lack of growth. Growth can be very sensitive to those sizes: making one residue 7% smaller cut one cycle's a hundredfold, and giving fragments that differ only in H their own sizes, in place of one, moved some onsets by over 200 K, in several functionals alike. Growth counts as the film's where it's near its composition, the precursor doesn't go on depositing with its residues, and no one foreign solid stays favoured, with over one atom a nm² of its foreign elements on the face, through all the doses (in unlimited growth, the precursor's) of the last cycle, or of most of the last ones where they swing. One usually is after some dose, so a real film may be impure. Growth doesn't count as self-limited where a longer dose of the precursor, or of a co-reactant with Al or Zn, was found to raise the deposit steeply, to several layers. All four functionals put every checked deposition from a halide, a carbonyl or RuO4 too far uphill, by about half of its enthalpy's mean size, so a lack of growth, or etching, may be false even where they agree. This model missed our pass mark against published processes (70% of each outcome right, and temperatures within 50 K, better than guessing their median and 75% in order). So did an earlier version, whose cases guided its changes. It ran at its own doses, on flat faces, and is fitted to no case, but wasn't built blind to any. Growth counted, self-limited or not, at any temperature that the paper tried, unless one foreign solid stayed favoured. The figures are rev-vdW-DF2's. Its new cases are too few for a pass. Of 6 processes that grew the metal, it grew it in 3, but all of those are just old cases with one more dose. In 6 that grew an oxide or a nitride, it grew no metal, but nothing else either. For 7 precursors, its temperatures of decomposition were a mean 219 K from the published ones (42% of the absolute temperature; +162 K with its sign), or 120 K (23%; +40 K) if their carbon can become graphite, against 85 K for guessing their median. Many of the published ones are only upper bounds, and one is disputed. On the old cases, which are no test of the changes, it grew the metal in 19 of the 24 that did (RPBE in 4, and rev-vdW-DF2 in 2 if every adsorbate crowds every other), and wrongly in 3 of the 11 that didn't. It was off by 78 K (16%; +58 K) in 18 lowest reported temperatures of growth, against 47 K for guessing, and by 267 K (50%; +255 K) in 8 of decomposition, or 126 K (24%; +37 K) with graphite, against 86 K. Temperatures outside 50 to 650 °C count as those ends, and without graphite 9 of the 15 precursors didn't decompose below 650 °C. Most of the processes that grew the metal burn the ligands of Ru, Rh or Ir, and none confirms the model's growth from a chloride, or of a silicide or an aluminide. The model also missed our pass mark on published processes for Co, Cu, Ni, Pt, W and four nitrides, with no silicide or aluminide among them. They were listed beforehand, but the model was then changed after runs on closely related cycles, and a few weren't calculated. In rev-vdW-DF2 it grew the metal in 13 of 15 that did (7 if every adsorbate crowds every other, and 4 in RPBE), though two of those were only a Cu precursor's own decomposition. The count stayed at 13 until more of nitrogen's steps were added, which made it 14, but that came after these results had been seen, so the gain is no test. It grew the metal in just 2 of 12 more that had been set aside as poorer tests. It grew a conducting nitride in 2 of 10 that did, and only from 450 °C. Of 28 that gave an oxide, another nitride or nothing, it wrongly grew the conductor in 11 (4 with that crowding), and nothing in 14. With O₂ or O₃ as the only co-reactant, all 12 processes of Co, Cu, Ni and W really gave oxides, but it gave the metal in 7. It was off by a mean 122 K (23% of the absolute temperature; +89 K with its sign) in 11 lowest reported temperatures of growth, most of all on the nitrides, against 79 K for guessing their median. In 11 temperatures of decomposition, many only bounds and none on Cu or Ni, it was off by 264 K (51%; +264 K), or 135 K (26%; +84 K) with graphite, against 66 K. Those figures count as 650 °C the 2 that didn't grow below that, and the 7 that didn't decompose (1 with graphite)."], "members": [{"member": "Al(C2H5)3", "note": "Near or below the simulated amounts of O*, DFT's layers rebuild the face or react, so their saturation is unsure, and a real face may go on reacting.", "rev-vdW-DF2": 0.0, "r²SCAN+rVV10": 0.0, "optB88-vdW": 0.0, "RPBE": 0.0}, {"member": "Al(CH3)2Cl and then H2", "note": "RuO3 leaves as fast as its vapour pressure in the model allows at 425 to 475 °C in rev-vdW-DF2. That rate is an upper bound, and the pressure can be several powers of ten off, so any etching, onset or end of growth there is unsure. Near or below the simulated amounts of O*, DFT's layers rebuild the face or react, so their saturation is unsure, and a real face may go on reacting.", "rev-vdW-DF2": 0.0, "r²SCAN+rVV10": 0.0, "optB88-vdW": 0.0, "RPBE": 0.0}, {"member": "Al(CH3)3", "note": "Near or below the simulated amounts of O*, DFT's layers rebuild the face or react, so their saturation is unsure, and a real face may go on reacting.", "rev-vdW-DF2": 0.0, "r²SCAN+rVV10": 0.0, "optB88-vdW": 0.0, "RPBE": 0.0}, {"member": "Al(CH3)3 and then H2", "note": "RuO3 leaves as fast as its vapour pressure in the model allows at 425 to 475 °C in rev-vdW-DF2. That rate is an upper bound, and the pressure can be several powers of ten off, so any etching, onset or end of growth there is unsure. Near or below the simulated amounts of O*, DFT's layers rebuild the face or react, so their saturation is unsure, and a real face may go on reacting.", "rev-vdW-DF2": 0.0, "r²SCAN+rVV10": 0.0, "optB88-vdW": 0.0, "RPBE": 0.0}, {"member": "Al(CH3CH(CH2)CH3)3", "note": "Near or below the simulated amounts of O*, DFT's layers rebuild the face or react, so their saturation is unsure, and a real face may go on reacting.", "rev-vdW-DF2": 0.0, "r²SCAN+rVV10": 0.0, "optB88-vdW": 0.0, "RPBE": 0.0}, {"member": "Al(N(CH3)2)3 and then H2", "note": "RuO3 leaves as fast as its vapour pressure in the model allows at 425 to 475 °C in rev-vdW-DF2. That rate is an upper bound, and the pressure can be several powers of ten off, so any etching, onset or end of growth there is unsure. Near or below the simulated amounts of O*, DFT's layers rebuild the face or react, so their saturation is unsure, and a real face may go on reacting.", "rev-vdW-DF2": 0.0, "r²SCAN+rVV10": 0.0, "optB88-vdW": 0.0, "RPBE": 0.0}, {"member": "AlCl3 and then H2", "note": "RuO3 leaves as fast as its vapour pressure in the model allows at 425 to 475 °C in rev-vdW-DF2; 650 °C in r²SCAN+rVV10. That rate is an upper bound, and the pressure can be several powers of ten off, so any etching, onset or end of growth there is unsure. Near or below the simulated amounts of O*, DFT's layers rebuild the face or react, so their saturation is unsure, and a real face may go on reacting.", "rev-vdW-DF2": 0.0, "r²SCAN+rVV10": 0.0, "optB88-vdW": 0.0, "RPBE": 0.0}, {"member": "AlH(CH3)2", "note": "Near or below the simulated amounts of O*, DFT's layers rebuild the face or react, so their saturation is unsure, and a real face may go on reacting.", "rev-vdW-DF2": 0.0, "r²SCAN+rVV10": 0.0, "optB88-vdW": 0.0, "RPBE": 0.0}, {"member": "AlH3(N(CH3)3)", "note": "Near or below the simulated amounts of O*, DFT's layers rebuild the face or react, so their saturation is unsure, and a real face may go on reacting.", "rev-vdW-DF2": 0.0, "r²SCAN+rVV10": 0.0, "optB88-vdW": 0.0, "RPBE": 0.0}], "agreement": {"margin": 25.0, "all methods but RPBE": {"on_each_member's_sign": {"agree": 0, "disagree": 0, "too_close_to_tell": 9}, "on_each_pair's_order": {"agree": 0, "disagree": 0, "too_close_to_tell": 36}}, "all methods": {"on_each_member's_sign": {"agree": 0, "disagree": 0, "too_close_to_tell": 9}, "on_each_pair's_order": {"agree": 0, "disagree": 0, "too_close_to_tell": 36}}, "r²SCAN+rVV10 against rev-vdW-DF2": {"on_each_member's_sign": {"agree": 0, "disagree": 0, "too_close_to_tell": 9}, "on_each_pair's_order": {"agree": 0, "disagree": 0, "too_close_to_tell": 36}, "mean_difference": 0.0, "mean_absolute_difference_as_percent_of_the_mean_size": null, "mean_absolute_difference_in_changes_between_members_as_percent_of_their_mean_size": null}, "optB88-vdW against rev-vdW-DF2": {"on_each_member's_sign": {"agree": 0, "disagree": 0, "too_close_to_tell": 9}, "on_each_pair's_order": {"agree": 0, "disagree": 0, "too_close_to_tell": 36}, "mean_difference": 0.0, "mean_absolute_difference_as_percent_of_the_mean_size": null, "mean_absolute_difference_in_changes_between_members_as_percent_of_their_mean_size": null}, "RPBE against rev-vdW-DF2": {"on_each_member's_sign": {"agree": 0, "disagree": 0, "too_close_to_tell": 9}, "on_each_pair's_order": {"agree": 0, "disagree": 0, "too_close_to_tell": 36}, "mean_difference": 0.0, "mean_absolute_difference_as_percent_of_the_mean_size": null, "mean_absolute_difference_in_changes_between_members_as_percent_of_their_mean_size": null}}}]}